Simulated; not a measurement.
{"material": "amorphous Si₉₃Ti₇ oxynitride with 28% N", "family": "silicate, aluminate and oxynitride glasses", "design": {"Al": 0, "Mg": 0, "Sr": 0, "La": 0, "Y": 0, "Sc": 0, "Ta": 0, "Ti": 7, "nitrogen": 28}, "nominal_atomic_percent": {"Si": 33.76, "Ti": 2.54, "O": 45.86, "N": 17.83}, "method": "One small cell of this glass, which a learned potential quenched from the melt. r²SCAN in the DFT code relaxed the atoms without spin, in a cell whose volume the potential had set, and HSE06 was run on the result. A gap lies between a cell's highest filled and lowest empty levels at Γ, so tail and defect states count. The formation energy is from the elements' crystals and O₂ and N₂ molecules, with no correction. The quench is many orders of magnitude faster than any real melt's, and the glass has no hydrogen or pores, so a deposited film may be denser or lighter. This composition may crystallise, unmix or lose nitrogen when it is really melted.", "check_against_measurements": "None of these values has been checked against measurements.", "atoms_in_the_cell": {"N": 14, "O": 37, "Si": 27, "Ti": 2}, "shows_crystalline_order": false, "formation_energy_ev_per_atom": -2.309, "r2scan_gap_ev": 3.109, "hse06_gap_ev": 4.295, "relaxation": {"converged": true, "steps": 5, "energy_change_ev": -0.119, "largest_force_left_ev_per_angstrom": 0.059}, "structure_from_the_learned_potential": {"cubic_cell_side_angstrom": 10.217, "positions_angstrom": {"N": [[3.264, 7.122, 9.372], [9.954, 1.361, 8.262], [1.397, 0.539, 2.627], [2.188, 7.261, 6.553], [5.508, 6.166, 8.143], [0.775, 9.35, 4.879], [0.649, 2.083, 5.118], [2.319, 9.925, 10.108], [5.576, 8.745, 9.603], [3.357, 0.441, 4.606], [8.865, 1.584, 3.32], [4.147, 9.671, 2.125], [5.465, 3.194, 8.731], [8.083, 9.531, 4.813]], "O": [[9.796, 3.669, 7.286], [7.813, 0.025, 9.264], [5.858, 6.699, 3.315], [3.484, 7.763, 3.911], [5.462, 9.08, 4.76], [0.193, 4.03, 10.021], [0.525, 7.996, 9.502], [6.612, 8.669, 1.758], [5.217, 3.41, 1.212], [5.617, 0.935, 0.491], [6.17, 1.41, 4.462], [4.616, 6.065, 5.546], [4.058, 2.73, 3.45], [8.081, 7.758, 8.789], [0.379, 5.575, 1.972], [3.863, 5.193, 3.04], [9.712, 0.938, 0.652], [2.573, 3.93, 1.266], [2.976, 1.969, 8.386], [6.657, 4.624, 6.622], [5.717, 6.426, 0.659], [9.266, 4.443, 3.917], [0.49, 3.046, 2.355], [9.921, 8.267, 7.012], [2.014, 8.143, 1.495], [6.999, 7.184, 5.846], [9.431, 9.287, 2.56], [7.902, 4.61, 8.962], [9.963, 5.956, 8.27], [8.048, 6.259, 2.089], [3.247, 4.414, 7.518], [7.637, 2.363, 10.107], [4.431, 2.459, 6.178], [8.33, 1.822, 5.967], [1.839, 9.857, 7.265], [6.568, 9.333, 7.144], [9.544, 7.127, 4.032]], "Si": [[5.977, 2.465, 0.061], [5.993, 6.096, 6.442], [7.014, 9.004, 8.672], [4.986, 7.126, 9.564], [4.541, 1.779, 4.699], [0.936, 4.19, 1.286], [4.387, 6.42, 3.921], [9.797, 2.147, 6.662], [4.029, 2.986, 7.685], [9.355, 5.86, 3.019], [6.612, 7.019, 1.919], [9.906, 2.91, 3.778], [6.442, 4.543, 8.265], [2.05, 8.164, 10.06], [4.134, 9.28, 3.849], [8.773, 1.261, 9.579], [5.466, 9.593, 0.953], [1.59, 0.612, 4.392], [6.794, 8.792, 5.622], [9.525, 4.48, 8.68], [1.202, 8.608, 6.387], [7.798, 1.045, 4.596], [3.943, 3.784, 2.202], [9.882, 0.601, 2.226], [9.525, 8.771, 4.115], [9.654, 7.512, 8.405], [2.446, 9.762, 1.627]], "Ti": [[1.659, 0.745, 8.647], [3.236, 6.255, 7.528]]}}, "structure_relaxed_by_dft": {"cubic_cell_side_angstrom": 10.217, "positions_angstrom": {"N": [[3.264, 7.156, 9.322], [9.987, 1.363, 8.255], [1.385, 0.535, 2.632], [2.093, 7.211, 6.58], [5.555, 6.162, 8.167], [0.76, 9.346, 4.886], [0.65, 2.088, 5.125], [2.33, 9.962, 10.105], [5.572, 8.752, 9.616], [3.353, 0.424, 4.619], [8.873, 1.564, 3.327], [4.142, 9.664, 2.134], [5.483, 3.185, 8.728], [8.077, 9.515, 4.8]], "O": [[9.76, 3.692, 7.281], [7.791, 0.059, 9.214], [5.861, 6.72, 3.327], [3.466, 7.755, 3.907], [5.462, 9.041, 4.759], [0.206, 4.029, 10.019], [0.537, 8.044, 9.5], [6.609, 8.692, 1.774], [5.231, 3.42, 1.212], [5.616, 0.941, 0.509], [6.17, 1.385, 4.459], [4.626, 6.096, 5.567], [4.058, 2.705, 3.439], [8.084, 7.774, 8.829], [0.367, 5.563, 1.969], [3.876, 5.19, 3.051], [9.702, 0.91, 0.649], [2.578, 3.927, 1.278], [2.989, 1.979, 8.374], [6.647, 4.608, 6.618], [5.676, 6.449, 0.689], [9.239, 4.427, 3.901], [0.497, 3.034, 2.357], [9.888, 8.31, 7.041], [2.019, 8.166, 1.469], [7.032, 7.155, 5.833], [9.436, 9.264, 2.547], [7.907, 4.626, 8.968], [9.984, 5.983, 8.298], [8.034, 6.266, 2.083], [3.266, 4.405, 7.487], [7.656, 2.372, 10.133], [4.447, 2.454, 6.167], [8.335, 1.824, 5.957], [1.87, 9.82, 7.27], [6.563, 9.284, 7.138], [9.532, 7.116, 4.029]], "Si": [[5.992, 2.46, 0.062], [6.015, 6.092, 6.455], [7.001, 9.008, 8.68], [4.977, 7.132, 9.56], [4.545, 1.765, 4.696], [0.941, 4.179, 1.293], [4.393, 6.427, 3.93], [9.79, 2.162, 6.673], [4.031, 2.994, 7.667], [9.34, 5.848, 3.011], [6.602, 7.043, 1.923], [9.909, 2.904, 3.775], [6.454, 4.538, 8.263], [2.065, 8.197, 10.037], [4.131, 9.263, 3.859], [8.788, 1.261, 9.562], [5.455, 9.597, 0.959], [1.583, 0.615, 4.395], [6.802, 8.76, 5.619], [9.532, 4.506, 8.68], [1.16, 8.605, 6.399], [7.801, 1.025, 4.602], [3.954, 3.782, 2.21], [9.868, 0.58, 2.22], [9.518, 8.759, 4.098], [9.647, 7.539, 8.438], [2.445, 9.784, 1.617]], "Ti": [[1.691, 0.741, 8.628], [3.235, 6.27, 7.478]]}}, "run_times": ["a learned potential's quench at 7 K/ps in LAMMPS, 4 melts to a run, 4 runs (397 to 402 atoms): 5,019 to 5,116 s each on 4 vCPUs (AMD EPYC).", "a learned potential's quench of 6 small cells in LAMMPS (80 atoms): 327 s on 4 vCPUs (AMD EPYC).", "r²SCAN relaxation, 6 runs (77 to 80 atoms): 19 to 66 s each on 16 vCPUs (AMD EPYC, Intel Xeon).", "r²SCAN single point, 6 runs (77 to 80 atoms): 7 to 10 s each on 16 vCPUs (AMD EPYC, Intel Xeon).", "HSE06 single point, 6 runs (77 to 80 atoms): 15 to 30 s each on 16 vCPUs (AMD EPYC)."]}